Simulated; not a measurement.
{"series": "Mg clusters on bare WC(0001), ending in W", "what_changes": "the number of atoms", "about": "These values are gathered from the members' own records, and the series may have further members that aren't given here. A pair of members is compared in the methods that have both. The methods disagree on it if two put it in opposite orders, each by more than any stated margin, and it's otherwise too close to tell if one is within that margin. Signs are counted likewise. A percentage is null where the mean size is within the margin. Agreement between methods doesn't show that they're right.", "quantities": [{"quantity": "heaped less flat, for the whole cluster (positive if flat is lower), in eV", "methods_and_checks": ["Slab DFT in our DFT code, on the lowest flat and heaped clusters that a search with learned potentials and DFT found. Each semilocal method relaxed those, and any hybrid's or VASP's values are single points. A positive binding is a gain. One that breaks or much stretches a bond of the slab counts as reacted, and is used only where no other was found, or where most clusters react. A cluster is heaped if an atom sits on top of others, or stands over 1.2 Å above one and clearly further from the slab, so an upright one counts. Any other is called flat, and can be tilted, puckered or even three-dimensional. Either may be a saddle. This method missed our own marks against measurements. In r²SCAN+rVV10, dimers' binding on metals had a median error of 47% (0.09 eV; always guessing the measured median gives 34%), too strong in 6 of 14, with the right sign in 10 of 11 changes over 0.1 eV. Lone atoms' binding, nearly all on metals, had a median error of 26% (0.53 eV; always guessing the measured median gives 15%), too strong in 21 of 26, with the right sign in 48 of 62 changes over 0.1 eV. Whether the flat cluster of six is the lower gave the observed wetting in 50 of 59 pairs, and wrongly said 'wets' in 9 and 'does not wet' in 0, while guessing that metals alone are wetted gets 50. No nitride, silica or passivated face was among these. The search can miss a form's lowest cluster, and the slab, its mesh or a sheet's cell can be too small. A search of twice the effort from another seed, on 25 random pairs whose surface mostly stays intact, ended over 0.1 eV lower for 8 of 129 structures and as much higher for 1 (by at most 1.2 eV, or 11% of that one's binding against free atoms). It found 6 forms that the first hadn't, and missed 3. With a denser mesh (and a metal one layer thicker) or a wider sheet, the binding per atom of 12 clusters of four against free atoms moved by at most 0.09 eV (2%). Heaped less flat moved by at most 0.11 eV (10% of its mean size), but for one case whose new search missed the lowest heap, by 2.0 eV."], "members": [{"member": "2 atoms", "r²SCAN+rVV10": 1.54, "RPBE": 1.13, "PBEsol": 1.55}, {"member": "4 atoms", "note": "Its own record lists doubts.", "r²SCAN+rVV10": 1.15, "RPBE": 0.87, "PBEsol": 1.13}], "agreement": {"margin": 0.05, "all methods": {"on_each_member's_sign": {"agree": 2, "disagree": 0}, "on_each_pair's_order": {"agree": 1, "disagree": 0}}, "RPBE against r²SCAN+rVV10": {"on_each_member's_sign": {"agree": 2, "disagree": 0}, "on_each_pair's_order": {"agree": 1, "disagree": 0}, "mean_difference": -0.345, "mean_absolute_difference_as_percent_of_the_mean_size": 25.7, "mean_absolute_difference_in_changes_between_members_as_percent_of_their_mean_size": 33.3}, "PBEsol against r²SCAN+rVV10": {"on_each_member's_sign": {"agree": 2, "disagree": 0}, "on_each_pair's_order": {"agree": 1, "disagree": 0}, "mean_difference": -0.005, "mean_absolute_difference_as_percent_of_the_mean_size": 1.1, "mean_absolute_difference_in_changes_between_members_as_percent_of_their_mean_size": 7.7}}}, {"quantity": "binding of the last atom, against a lone adatom, in eV", "methods_and_checks": ["Slab DFT in our DFT code, on the lowest flat and heaped clusters that a search with learned potentials and DFT found. Each semilocal method relaxed those, and any hybrid's or VASP's values are single points. A positive binding is a gain. One that breaks or much stretches a bond of the slab counts as reacted, and is used only where no other was found, or where most clusters react. A cluster is heaped if an atom sits on top of others, or stands over 1.2 Å above one and clearly further from the slab, so an upright one counts. Any other is called flat, and can be tilted, puckered or even three-dimensional. Either may be a saddle. This method missed our own marks against measurements. In r²SCAN+rVV10, dimers' binding on metals had a median error of 47% (0.09 eV; always guessing the measured median gives 34%), too strong in 6 of 14, with the right sign in 10 of 11 changes over 0.1 eV. Lone atoms' binding, nearly all on metals, had a median error of 26% (0.53 eV; always guessing the measured median gives 15%), too strong in 21 of 26, with the right sign in 48 of 62 changes over 0.1 eV. Whether the flat cluster of six is the lower gave the observed wetting in 50 of 59 pairs, and wrongly said 'wets' in 9 and 'does not wet' in 0, while guessing that metals alone are wetted gets 50. No nitride, silica or passivated face was among these. The search can miss a form's lowest cluster, and the slab, its mesh or a sheet's cell can be too small. A search of twice the effort from another seed, on 25 random pairs whose surface mostly stays intact, ended over 0.1 eV lower for 8 of 129 structures and as much higher for 1 (by at most 1.2 eV, or 11% of that one's binding against free atoms). It found 6 forms that the first hadn't, and missed 3. With a denser mesh (and a metal one layer thicker) or a wider sheet, the binding per atom of 12 clusters of four against free atoms moved by at most 0.09 eV (2%). Heaped less flat moved by at most 0.11 eV (10% of its mean size), but for one case whose new search missed the lowest heap, by 2.0 eV."], "members": [{"member": "2 atoms", "r²SCAN+rVV10": 0.17, "RPBE": 0.3, "PBEsol": 0.26}, {"member": "3 atoms", "note": "Its heaped form is an upright chain, and not a compact mound. Its own record lists doubts.", "r²SCAN+rVV10": 0.31, "RPBE": 0.34, "PBEsol": 0.32}, {"member": "4 atoms", "note": "Its own record lists doubts.", "r²SCAN+rVV10": 0.24, "RPBE": 0.38, "PBEsol": 0.36}], "agreement": {"margin": 0.05, "all methods": {"on_each_member's_sign": {"agree": 3, "disagree": 0}, "on_each_pair's_order": {"agree": 1, "disagree": 0, "too_close_to_tell": 2}}, "RPBE against r²SCAN+rVV10": {"on_each_member's_sign": {"agree": 3, "disagree": 0}, "on_each_pair's_order": {"agree": 1, "disagree": 0, "too_close_to_tell": 2}, "mean_difference": 0.1, "mean_absolute_difference_as_percent_of_the_mean_size": 41.7, "mean_absolute_difference_in_changes_between_members_as_percent_of_their_mean_size": 78.6}, "PBEsol against r²SCAN+rVV10": {"on_each_member's_sign": {"agree": 3, "disagree": 0}, "on_each_pair's_order": {"agree": 2, "disagree": 0, "too_close_to_tell": 1}, "mean_difference": 0.0733, "mean_absolute_difference_as_percent_of_the_mean_size": 30.6, "mean_absolute_difference_in_changes_between_members_as_percent_of_their_mean_size": 78.6}}}, {"quantity": "energy per atom over the bulk metal, in eV", "methods_and_checks": ["Slab DFT in our DFT code, on the lowest flat and heaped clusters that a search with learned potentials and DFT found. Each semilocal method relaxed those, and any hybrid's or VASP's values are single points. A positive binding is a gain. One that breaks or much stretches a bond of the slab counts as reacted, and is used only where no other was found, or where most clusters react. A cluster is heaped if an atom sits on top of others, or stands over 1.2 Å above one and clearly further from the slab, so an upright one counts. Any other is called flat, and can be tilted, puckered or even three-dimensional. Either may be a saddle. This method missed our own marks against measurements. In r²SCAN+rVV10, dimers' binding on metals had a median error of 47% (0.09 eV; always guessing the measured median gives 34%), too strong in 6 of 14, with the right sign in 10 of 11 changes over 0.1 eV. Lone atoms' binding, nearly all on metals, had a median error of 26% (0.53 eV; always guessing the measured median gives 15%), too strong in 21 of 26, with the right sign in 48 of 62 changes over 0.1 eV. Whether the flat cluster of six is the lower gave the observed wetting in 50 of 59 pairs, and wrongly said 'wets' in 9 and 'does not wet' in 0, while guessing that metals alone are wetted gets 50. No nitride, silica or passivated face was among these. The search can miss a form's lowest cluster, and the slab, its mesh or a sheet's cell can be too small. A search of twice the effort from another seed, on 25 random pairs whose surface mostly stays intact, ended over 0.1 eV lower for 8 of 129 structures and as much higher for 1 (by at most 1.2 eV, or 11% of that one's binding against free atoms). It found 6 forms that the first hadn't, and missed 3. With a denser mesh (and a metal one layer thicker) or a wider sheet, the binding per atom of 12 clusters of four against free atoms moved by at most 0.09 eV (2%). Heaped less flat moved by at most 0.11 eV (10% of its mean size), but for one case whose new search missed the lowest heap, by 2.0 eV."], "members": [{"member": "2 atoms", "r²SCAN+rVV10": -0.25, "RPBE": -0.1, "PBEsol": -0.23}, {"member": "3 atoms", "note": "Its heaped form is an upright chain, and not a compact mound. Its own record lists doubts.", "r²SCAN+rVV10": -0.33, "RPBE": -0.16, "PBEsol": -0.3}, {"member": "4 atoms", "note": "Its own record lists doubts.", "r²SCAN+rVV10": -0.35, "RPBE": -0.2, "PBEsol": -0.34}], "agreement": {"margin": 0.04, "all methods": {"on_each_member's_sign": {"agree": 3, "disagree": 0}, "on_each_pair's_order": {"agree": 2, "disagree": 0, "too_close_to_tell": 1}}, "RPBE against r²SCAN+rVV10": {"on_each_member's_sign": {"agree": 3, "disagree": 0}, "on_each_pair's_order": {"agree": 2, "disagree": 0, "too_close_to_tell": 1}, "mean_difference": 0.157, "mean_absolute_difference_as_percent_of_the_mean_size": 50.5, "mean_absolute_difference_in_changes_between_members_as_percent_of_their_mean_size": 20.0}, "PBEsol against r²SCAN+rVV10": {"on_each_member's_sign": {"agree": 3, "disagree": 0}, "on_each_pair's_order": {"agree": 2, "disagree": 0, "too_close_to_tell": 1}, "mean_difference": 0.02, "mean_absolute_difference_as_percent_of_the_mean_size": 6.5, "mean_absolute_difference_in_changes_between_members_as_percent_of_their_mean_size": 20.0}}}]}